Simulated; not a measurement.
{"formula": "Ba7CaIr2O12", "space_group": "R32", "property": "magnetic ground state among collinear orders", "method": {"name": "r²SCAN", "program": "The DFT code, and the DFT code for spin–orbit coupling, in r²SCAN's locally collinear form", "known_error": "On insulators without a U in our tests, it told rightly whether a magnet has a net moment or is an antiferromagnet in 124 of 135, missed measured ordered moments by 0.4 μB on average, and gave an order to 9 of 22 that really have none. Its competing phases and elements may have used one too. Put on one zero, their energies agreed within 0.13 meV per atom in nine of ten, but about one magnetic run in fifty ended in another state."}, "notes": ["The moments are spins alone, and a site's is that within a sphere whose radius is about 0.4 of its atom's shortest bond. That holds only a third to three quarters of a 4d or 5d ion's spin.", "A label such as O1 counts that element's sites, in the structure's order.", "The values with spin–orbit coupling rest on a further run, with no atom moved and the spins started along c. All the others leave it out.", "The ground state's two gaps alone don't show whether spin–orbit coupling has inverted the bands.", "The magnetic orders were compared without spin–orbit coupling, which is strong on Ir, and can change which is lowest."], "caution": "Some of these results are doubtful; see the notes after them.", "structure": {"cell": {"a": 10.262, "c": 12.195}, "sites": [["Ba", "3a", 0, 0, 0], ["Ba", "9d", 0.3645, 0, 0], ["Ba", "9e", 0.6385, 0, 0.5], ["Ca", "3b", 0, 0, 0.5], ["Ir", "6c", 0, 0, 0.2583], ["O", "18f", 0.0202, 0.1739, 0.1599], ["O", "18f", 0.0192, 0.8495, 0.6406]], "relaxed_in": "r²SCAN", "starting_structure": "a guess, made by putting other elements into another crystal's structure, and relaxing or resizing it with learned potentials"}, "values": {"magnetic_order": "ferromagnetic", "kind_of_order_is_decided_in_this_method": false, "net_moment_μB_per_formula_unit": 2.0, "magnetisation_T": 0.063, "site_moments_μB": {"Ir": 0.47, "O1": [0.08, 0.01], "O2": [0.07, 0.0]}, "with_spin_orbit": {"sizes_of_spin_moments_μB": {"Ir": 0.12}, "net_spin_moment_μB_per_formula_unit": 0.47}, "without_it_on_the_same_k_points": {"sizes_of_spin_moments_μB": {"Ir": 0.47}, "net_spin_moment_μB_per_formula_unit": 2.0}, "list_of_orders": [{"order": "spins opposed in all of the Ir–Ir pairs at 5.90 Å, none at 6.19 Å and all at 6.21 Å", "energy_meV_per_magnetic_atom": 0.0}, {"order": "parallel spins", "energy_meV_per_magnetic_atom": 0}, {"order": "spins opposed in none of the Ir–Ir pairs at 5.90 Å, all at 6.19 Å and all at 6.21 Å", "energy_meV_per_magnetic_atom": 1.2}, {"order": "spins opposed in all of the Ir–Ir pairs at 5.90 Å, none at 6.19 Å and none at 6.21 Å", "energy_meV_per_magnetic_atom": 1.9}]}, "ground_state": {"method": "r²SCAN", "program": "The DFT code, and the DFT code for spin–orbit coupling, in r²SCAN's locally collinear form", "energy_above_hull_meV_per_atom": 8}, "notes_on_the_results": {"notes": ["By their coarse meshes of k-points, the list's energies can be several meV off.", "The runs in the list of orders may have filled the orbitals otherwise than the ground state, in which case their energies don't measure only the coupling of its spins.", "The magnetic order is undecided, since the lowest states are too close to rank with confidence. One of them has opposed spins and no net moment, and the values are for another.", "This is the lowest state found from 17 collinear starts. The list's distances and energies, per Ir, are from rougher runs with fewer k-points, on one structure close to the final one. With the two compared states relaxed and with the full k-points, the best other state lies within 0.1 meV per Ir of it. The gap depends on the order: in r²SCAN and on the same k-points, another state, with opposed spins and no net moment, has a gap that is 0.19 eV wider. The list leaves out further states, from +2.5 up.", "Parallel spins gain 53 meV per Ir on leaving the crystal's symmetry, under which the electrons share a degenerate level's orbitals equally. That comes from filling some of those orbitals rather than others, together with the distortion, and mostly from the filling if the atoms hardly move.", "A distortion to a lower symmetry strains the crystal by up to 0.6% and shifts atoms by up to 0.04 Å, which is averaged out in the structure that is given. Before that averaging, Ir has 6 O at 2.04 to 2.13 Å.", "Without a U, the gap in r²SCAN of a compound with moments on an open d shell can be several times too narrow.", "The two runs' gaps are 0.30 eV with the coupling and 0.15 eV without it. The gap with the coupling is given as it stands, so its difference from the ground state's own gap includes the change of PAW data. With the coupling, single spins ended up to 68° from their starting order and axis, so its changes include that.", "With spin–orbit coupling, Ir's spin density can point many ways within each atom, and r²SCAN has no unique form for that. The run with it takes the locally collinear form, which follows the spin's direction at each point. The gap and Ir's spin can depend strongly on that choice, and on the code. The projected form, which is the DFT code's default and takes only the spin along one axis, tends to give narrower gaps, and the multicollinear form wider ones. None is known to be the most accurate.", "The integral of the spin density's size, whatever its direction, is 2.11 μB per formula unit with the coupling and 2.20 without it."]}}